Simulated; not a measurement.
{"series": "Adsorption of F on bare TiO₂ and SrTiO₃", "what_changes": "the form and face", "about": "These values are gathered from the members' own records, and the series may have further members that aren't given here. A pair of members is compared in the methods that have both. The methods disagree on it if two put it in opposite orders, each by more than any stated margin, and it's otherwise too close to tell if one is within that margin. Signs are counted likewise. A percentage is null where the mean size is within the margin. Agreement between methods doesn't show that they're right.", "quantities": [{"quantity": "adsorption energy, in eV", "methods_and_checks": ["Plane-wave PAW DFT, with one adsorbate in a periodic slab's cell. A learned potential proposed the poses, r²SCAN+rVV10 relaxed the best, and the other functionals took its lowest structure, which they relaxed again on metals and left as it was elsewhere, so another form may be lower in them. Each value is for the lowest structure found in which the adsorbate stays whole, counted from the clean slab and the free adsorbate, and is negative for binding. A member that reacted in every start, or in effect in its lowest structure, is missing. Reactions weren't searched for and no barrier was calculated, so a member with no remark on a lower product may be only metastable too. Members can also differ in their cell, as each one's coverage shows, and unlike surfaces in their slab's thickness and in how fully they're ended."], "members": [{"member": "bare rutile TiO₂(110)", "note": "0.9 per nm²; F bonded to the surface's Ti at 1.75 Å; this state may have a partly filled band, so its energy may depend more than usual on the coverage; its class is unchecked against measurements; its own record has a doubt", "r²SCAN+rVV10": -2.51, "rev-vdW-DF2": -2.9, "RPBE-D3": -2.59, "HSE06-D3": -1.59}, {"member": "bare anatase TiO₂(101)", "note": "0.9 per nm²; F bonded to the surface's Ti at 1.76 Å; its class is unchecked against measurements", "r²SCAN+rVV10": -1.91, "rev-vdW-DF2": -2.05, "RPBE-D3": -1.77, "HSE06-D3": -1.54, "ωB97M-V": -1.6}, {"member": "bare anatase TiO₂(001)", "note": "0.8 per nm²; F bonded to the surface's Ti at 1.78 Å, with 1 Ti–O bond of the slab opened; counted from a metastable form of the clean slab; its class is unchecked against measurements", "r²SCAN+rVV10": -3.12, "rev-vdW-DF2": -3.05, "RPBE-D3": -2.84, "HSE06-D3": -3.02, "ωB97M-V": -2.91}, {"member": "bare tetragonal SrTiO₃(001), TiO₂-ended", "note": "0.8 per nm²; F bonded to the surface's Ti at 1.77 Å; this state may have a partly filled band, so its energy may depend more than usual on the coverage; its class is unchecked against measurements; its own record has a doubt", "r²SCAN+rVV10": -3.45, "rev-vdW-DF2": -3.81, "RPBE-D3": -3.55, "HSE06-D3": -2.62}, {"member": "bare tetragonal SrTiO₃(001), SrO-ended", "note": "0.8 per nm²; F bonded to the surface's Sr at 2.38 Å; its class is unchecked against measurements", "r²SCAN+rVV10": -3.26, "rev-vdW-DF2": -3.4, "RPBE-D3": -3.25, "HSE06-D3": -2.98, "ωB97M-V": -2.96}], "agreement": {"margin": 0.05, "all methods": {"on_each_member's_sign": {"agree": 5, "disagree": 0}, "on_each_pair's_order": {"agree": 6, "disagree": 2, "too_close_to_tell": 2}}, "rev-vdW-DF2 against r²SCAN+rVV10": {"on_each_member's_sign": {"agree": 5, "disagree": 0}, "on_each_pair's_order": {"agree": 10, "disagree": 0}, "mean_difference": -0.192, "mean_absolute_difference_as_percent_of_the_mean_size": 7.7, "mean_absolute_difference_in_changes_between_members_as_percent_of_their_mean_size": 29.8}, "RPBE-D3 against r²SCAN+rVV10": {"on_each_member's_sign": {"agree": 5, "disagree": 0}, "on_each_pair's_order": {"agree": 10, "disagree": 0}, "mean_difference": 0.05, "mean_absolute_difference_as_percent_of_the_mean_size": 4.3, "mean_absolute_difference_in_changes_between_members_as_percent_of_their_mean_size": 25.6}, "HSE06-D3 against r²SCAN+rVV10": {"on_each_member's_sign": {"agree": 5, "disagree": 0}, "on_each_pair's_order": {"agree": 6, "disagree": 2, "too_close_to_tell": 2}, "mean_difference": 0.5, "mean_absolute_difference_as_percent_of_the_mean_size": 17.5, "mean_absolute_difference_in_changes_between_members_as_percent_of_their_mean_size": 57.2}, "ωB97M-V against r²SCAN+rVV10": {"on_each_member's_sign": {"agree": 3, "disagree": 0}, "on_each_pair's_order": {"agree": 2, "disagree": 0, "too_close_to_tell": 1}, "mean_difference": 0.273, "mean_absolute_difference_as_percent_of_the_mean_size": 9.9, "mean_absolute_difference_in_changes_between_members_as_percent_of_their_mean_size": 7.4}}}]}